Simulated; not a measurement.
{"formula": "Mg2Pt2In", "space_group": "C2/c", "property": "Bader charges", "method": {"name": "r²SCAN, with Bader's analysis of the density", "program": "our DFT code", "known_error": "In our tests on over 100 crystals, our DFT code's and VASP's mean charges of an element differed by 0.01 e in the median, and by about 0.3 e at most, in perchlorates, where our DFT code's match a calculation with all the electrons."}, "notes": ["A Bader charge is not an oxidation state: in a salt it's usually smaller, and in an alloy it also counts how the atoms share the space.", "Our own script averages the atoms' charges, and gives any maximum of the density on a bond between two like atoms of a non-metal or metalloid to those atoms.", "Electrons between the atoms, as in an electride, count as an atom's unless the density has a maximum there.", "The values leave out spin–orbit coupling."], "values": {"mean_charges_e": {"Mg": 1.6, "Pt": -1.72, "In": 0.24}, "mean_basin_volumes_Å3": {"Mg": 6.2, "Pt": 29.4, "In": 21.5}}, "structure": {"cell": {"a": 9.983, "b": 5.012, "c": 7.807, "beta": 108.44}, "sites": [["Mg", "8f", 0.1609, 0.1707, 0.1587], ["Pt", "8f", 0.1295, 0.3439, 0.5035], ["In", "4e", 0, 0.7115, 0.25]], "relaxed_in": "r²SCAN", "starting_structure": "a guess, made by putting other elements into a known structure and scaling its cell"}, "ground_state": {"method": "r²SCAN", "program": "our DFT code", "energy_above_hull_meV_per_atom": 86, "magnetic_order": "none"}, "run_times": {"this_property": ["Our DFT code, r²SCAN single point with Bader charges (10 atoms, 480 k-points): 26 s on 16 vCPUs (Intel Xeon)."]}}